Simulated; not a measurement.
{"material": "R-3c ScBO₃(10-14) on P4₂/mnm TiO₂(100)", "family": "junctions of semiconductors and insulators", "design": {"substrate": "TiO2", "film": "ScBO3", "fit": 1}, "method": "One abrupt interface between two stoichiometric slabs in vacuum, at 0 K, with the film strained to the substrate. Indices are on the axes of each space group's standard setting. Each crystal was relaxed beforehand in r²SCAN+rVV10 in VASP. The learned potential PET-MAD ranked its faces and endings, and with D3 chose the arrangement, and but for magnetic metals and some other magnets set the film's thinning and inner displacements and each slab's far face, which DFT holds as they are. r²SCAN+rVV10 in our DFT code (PAW, 480 eV, dipole correction) relaxed up to 6 Å on each side of the interface, and the same atoms of each slab alone, for up to three pairs of endings. The values are those of the pair with the highest work of separation less the cost of its two cuts, which is the potential's less what the bare slabs gain in DFT. Band edges are those of the unstrained bulk crystals in HSE06, plus any spin–orbit shift from r²SCAN in VASP, lined up by the atoms' potentials in each slab's middle, and followed to the interface along any field there.", "check_against_measurements": {"summary": "The valence offsets were compared with published measurements on 103 pairs, whatever face was measured, and the conduction offsets on 40, many of them derived from measured gaps. They were 0.91 and 0.93 eV off (root mean square). Half of the valence offsets were within 0.38 eV, but 19 missed by over 1 eV, and the worst by 3.9 eV. Sorted afterwards, those with a face that is said to be made neutral by a partly filled plane, or with a warning of a field, did no better than predicting no change, and those with a gap of over 6 eV were about 1.2 eV off. The work and the dipole are unchecked. About a fifth of the library was added after this comparison: most of its magnets, ordered alloys and semimetals, every crystal of over 24 atoms, and those with Pr, Nd or a noble gas.", "properties": {"valence offset": {"bar": "missed, with a mean error in a change of 0.92 eV, against a bar of 0.35 and 1.76 for predicting no change", "least_change_taken_as_resolved": "0.95 eV"}, "conduction offset": {"bar": "missed, with a mean error in a change of 0.70 eV, against a bar of 0.35 and 1.42 for predicting no change", "least_change_taken_as_resolved": "0.95 eV"}}}, "known_limit": "Our DFT code often warns that a k-mesh, which is shifted off Γ, lacks the crystal's symmetry. For 107 bulk crystals with that warning, the HSE06 gaps were within 0.1 eV of VASP's. Its effect on the slabs is untested.", "warnings": ["Nothing tests how far the two crystals would react in time, or whether this interface could be grown. Other faces, endings or oxygen contents can give very different values."], "substrate": {"formula": "TiO2", "space_group": "P4_2/mnm", "lattice_lengths_A": [4.587, 4.587, 2.957], "face": "(100)", "cells_in_the_ending": 1, "outer_planes_before_relaxing": "O, Ti at 0.9 Å, O at 1.8 Å, O at 2.3 Å", "on_the_relaxed_bare_face": "each element's outermost atom lies at a depth of 0.0 Å for O and 1.0 Å for Ti", "hse06_gap_eV": 3.37, "r2scan_rvv10_gap_without_spin_orbit_coupling_eV": 2.21, "spin_orbit_coupling_included": false, "bare_ionisation_energy_eV": 8.38, "bare_electron_affinity_eV": 5.0}, "film": {"formula": "ScBO3", "space_group": "R-3c", "lattice_lengths_A": [4.764, 4.764, 15.254], "face": "(10-14)", "cells_in_the_ending": 1, "outer_planes_before_relaxing": "O₂, Sc₂B₂O₂ at 0.8 Å, O₂ at 1.6 Å, O₂ at 2.8 Å", "on_the_relaxed_bare_face": "each element's outermost atom lies at a depth of 0.0 Å for O, 0.7 Å for B and 0.9 Å for Sc", "note": "The lattice lengths are the unstrained crystal's, and the bare levels the strained film's.", "hse06_gap_eV": 6.32, "r2scan_rvv10_gap_without_spin_orbit_coupling_eV": 4.82, "spin_orbit_coupling_included": false, "bare_ionisation_energy_eV": 8.55, "bare_electron_affinity_eV": 2.24}, "fit": "2 cells of ScBO₃(10-14) on 5 of TiO₂(100), with [1-210] along [010], in 67.8 Å² and 260 atoms; the film is strained by −1.3% and −3.7% in the plane and +2.0% along its normal", "values": {"valence_offset_eV": -0.22, "conduction_offset_eV": 2.72, "work_of_separation_J_per_m2": 0.98, "shortest_distance_across_A": 1.98, "interface_dipole_eV": -0.04, "alignment": "straddling (type I), with the lower conduction edge in TiO₂ and the higher valence edge in TiO₂"}, "standard_errors": {}, "definitions": {"valence_offset_eV": "The film's valence edge less the substrate's.", "conduction_offset_eV": "The film's conduction edge less the substrate's.", "work_of_separation_J_per_m2": "The energy to part the interface into two relaxed slabs, with the film still strained.", "shortest_distance_across_A": "The shortest distance between an atom of the substrate and one of the film.", "interface_dipole_eV": "How far joining raises the film's levels against the substrate's, from where a common vacuum level puts them."}, "search": ["the learned potential PET-MAD, with D3's dispersion, relaxed 32 placings, and has a work of separation of 1.03 J/m² for this one", "TiO₂ ends, before relaxing and in one cell of its face, in O, Ti at 0.9 Å, O at 1.8 Å, O at 2.3 Å", "ScBO₃ ends, before relaxing and in one cell of its face, in O₂, Sc₂B₂O₂ at 0.8 Å, O₂ at 1.6 Å, O₂ at 2.8 Å"], "other_endings": [], "bonding": "shortest distance across 1.98 Å (O–Ti, the film's atom first); contacts within 1.17 times their covalent radii and 0.7 Å of both atoms' shortest: O–Ti 4.4 per nm² at 1.98–2.05 Å, Sc–O 7.4 per nm² at 2.12–2.38 Å", "structure": {"cell_A": [[0.0, 4.587, 0.0], [-14.787, 0.0, 0.0], [0.0, 0.0, 51.2]], "symbols": "O Ti O O Ti O O Ti O O Ti O O Ti O O Ti O O Ti O O Ti O O Ti O O Ti O O Ti O O Ti O O Ti O O Ti O O Ti O O Ti O O Ti O O Ti O O Ti O O Ti O O Ti O O Ti O O Ti O O Ti O O Ti O O Ti O O Ti O O Ti O O Ti O O Ti O O Ti O O Ti O O Ti O O Ti O O Ti O O Ti O O Ti O O Ti O O Ti O O Ti O O O Sc Sc B B O O O O O O Sc Sc B B O O O O O O Sc Sc B B O O O O O O Sc Sc B B O O O O O O Sc Sc B B O O O O O O Sc Sc B B O O O O O O Sc Sc B B O O O O O O Sc Sc B B O O O O O O Sc Sc B B O O O O O O Sc Sc B B O O O O O O Sc Sc B B O O O O O O Sc Sc B B O O O O O O Sc Sc B B O O O O O O Sc Sc B B O O O O", "substrate_atoms": 120, "positions_from_the_learned_potential_A": [[-11.83, 1.71, 6.7], [-10.35, 2.21, 7.68], [-11.83, 3.41, 8.46], [-10.35, 1.0, 9.04], [-11.84, 4.55, 9.92], [-10.35, 3.74, 10.81], [-11.83, 1.45, 11.33], [-10.35, 2.29, 12.23], [-11.83, 3.19, 13.13], [-10.35, 0.9, 13.63], [-11.83, 0.0, 14.53], [-10.35, 3.69, 15.42], [-11.83, 1.4, 15.92], [-10.35, 2.29, 16.82], [-11.83, 3.19, 17.72], [-10.35, 0.9, 18.21], [-11.83, 0.0, 19.11], [-10.35, 3.72, 20.05], [-11.82, 1.45, 20.64], [-10.42, 2.38, 21.48], [-11.81, 3.34, 22.39], [-10.32, 1.04, 23.02], [-11.77, 0.25, 23.85], [-10.37, 3.84, 24.71], [-8.87, 1.71, 6.7], [-7.4, 2.21, 7.68], [-8.87, 3.41, 8.46], [-7.39, 1.0, 9.04], [-8.88, 4.55, 9.92], [-7.39, 3.74, 10.81], [-8.87, 1.45, 11.33], [-7.39, 2.29, 12.23], [-8.87, 3.19, 13.13], [-7.39, 0.9, 13.63], [-8.87, 0.0, 14.53], [-7.39, 3.69, 15.42], [-8.87, 1.4, 15.92], [-7.39, 2.29, 16.82], [-8.87, 3.19, 17.72], [-7.39, 0.9, 18.21], [-8.87, 0.0, 19.11], [-7.44, 3.69, 20.01], [-8.9, 1.42, 20.58], [-7.48, 2.23, 21.45], [-8.84, 3.24, 22.4], [-7.4, 0.98, 22.95], [-8.74, 4.45, 23.9], [-7.11, 3.49, 24.46], [-5.92, 1.71, 6.7], [-4.44, 2.21, 7.68], [-5.91, 3.41, 8.46], [-4.44, 1.0, 9.04], [-5.92, 4.55, 9.92], [-4.44, 3.74, 10.81], [-5.91, 1.45, 11.33], [-4.44, 2.29, 12.23], [-5.91, 3.19, 13.13], [-4.44, 0.9, 13.63], [-5.91, 0.0, 14.53], [-4.44, 3.69, 15.42], [-5.91, 1.4, 15.92], [-4.44, 2.29, 16.82], [-5.91, 3.19, 17.72], [-4.44, 0.9, 18.21], [-5.91, 0.0, 19.11], [-4.45, 3.68, 19.93], [-5.97, 1.37, 20.51], [-4.43, 2.21, 21.24], [-5.88, 3.27, 22.1], [-4.49, 1.13, 22.78], [-5.83, 4.41, 23.46], [-4.33, 3.9, 24.4], [-2.96, 1.71, 6.7], [-1.48, 2.21, 7.68], [-2.95, 3.41, 8.46], [-1.48, 1.0, 9.04], [-2.97, 4.55, 9.92], [-1.48, 3.74, 10.81], [-2.96, 1.45, 11.33], [-1.48, 2.29, 12.23], [-2.96, 3.19, 13.13], [-1.48, 0.9, 13.63], [-2.96, 0.0, 14.53], [-1.48, 3.69, 15.42], [-2.96, 1.4, 15.92], [-1.48, 2.29, 16.82], [-2.96, 3.19, 17.72], [-1.48, 0.9, 18.21], [-2.96, 0.0, 19.11], [-1.46, 3.7, 19.96], [-2.92, 1.35, 20.52], [-1.37, 2.31, 21.4], [-2.98, 3.31, 22.06], [-1.47, 1.18, 22.91], [-2.96, 0.01, 23.31], [-1.75, 3.85, 24.49], [-0.0, 1.71, 6.7], [-13.31, 2.21, 7.68], [-14.78, 3.41, 8.46], [-13.31, 1.0, 9.04], [-0.01, 4.55, 9.92], [-13.31, 3.74, 10.81], [-14.79, 1.45, 11.33], [-13.31, 2.29, 12.23], [0.0, 3.19, 13.13], [-13.31, 0.9, 13.63], [0.0, 0.0, 14.53], [-13.31, 3.69, 15.42], [0.0, 1.4, 15.92], [-13.31, 2.29, 16.82], [0.0, 3.19, 17.72], [-13.31, 0.9, 18.21], [0.0, 0.0, 19.11], [-13.29, 3.73, 20.03], [-14.74, 1.43, 20.57], [-13.29, 2.39, 21.58], [-0.04, 3.35, 22.3], [-13.35, 1.11, 23.02], [-0.08, 0.0, 23.88], [-13.46, 3.73, 24.61], [-5.31, 0.43, 44.5], [-9.02, 1.94, 44.49], [-9.99, 3.4, 43.58], [-6.29, 3.56, 43.58], [-8.17, 1.22, 43.75], [-4.47, 1.15, 43.74], [-8.17, 4.43, 43.8], [-4.48, 2.53, 43.79], [-7.28, 1.83, 42.86], [-3.58, 0.54, 42.85], [-9.73, 2.82, 41.64], [-6.04, 4.14, 41.64], [-7.04, 1.22, 40.85], [-3.34, 1.16, 40.85], [-5.17, 3.47, 40.81], [-8.87, 3.49, 40.81], [-5.17, 2.12, 40.84], [-8.87, 0.26, 40.83], [-4.32, 4.14, 39.98], [-8.01, 2.82, 39.98], [-6.75, 0.52, 38.83], [-10.44, 1.85, 38.83], [-4.04, 3.48, 37.98], [-7.74, 3.48, 37.98], [-9.58, 1.2, 37.98], [-5.89, 1.18, 37.99], [-9.59, 4.42, 37.98], [-5.89, 2.55, 37.99], [-8.73, 1.86, 37.14], [-5.04, 0.52, 37.13], [-3.75, 2.81, 35.98], [-7.45, 4.15, 35.97], [-8.44, 1.19, 35.13], [-4.75, 1.19, 35.13], [-6.59, 3.49, 35.13], [-10.29, 3.48, 35.13], [-6.6, 2.12, 35.12], [-10.29, 0.25, 35.13], [-5.74, 4.15, 34.28], [-9.45, 2.82, 34.28], [-8.16, 0.52, 33.12], [-4.46, 1.85, 33.12], [-5.45, 3.48, 32.27], [-9.15, 3.48, 32.27], [-3.6, 1.2, 32.27], [-7.3, 1.18, 32.27], [-3.61, 4.42, 32.27], [-7.3, 2.55, 32.28], [-10.14, 1.86, 31.43], [-6.46, 0.52, 31.42], [-5.2, 2.84, 30.23], [-8.86, 4.16, 30.32], [-9.85, 1.16, 29.45], [-6.16, 1.2, 29.39], [-8.05, 3.49, 29.45], [-4.32, 3.48, 29.38], [-8.01, 2.13, 29.47], [-4.32, 0.27, 29.42], [-7.29, 4.2, 28.56], [-3.48, 2.82, 28.53], [-9.86, 0.54, 27.4], [-6.03, 1.87, 27.35], [-6.96, 3.53, 26.59], [-10.75, 3.25, 26.69], [-5.03, 1.17, 26.67], [-8.96, 1.21, 26.62], [-5.12, 4.39, 26.76], [-8.82, 2.55, 26.73], [-4.06, 1.73, 25.94], [-8.22, 0.55, 25.69], [-12.7, 0.43, 44.5], [-1.62, 1.94, 44.49], [-2.59, 3.4, 43.58], [-13.68, 3.56, 43.58], [-0.78, 1.22, 43.75], [-11.87, 1.15, 43.74], [-0.78, 4.43, 43.8], [-11.87, 2.53, 43.79], [-14.67, 1.83, 42.86], [-10.97, 0.54, 42.85], [-2.34, 2.82, 41.64], [-13.43, 4.14, 41.64], [-14.43, 1.22, 40.85], [-10.73, 1.16, 40.85], [-12.56, 3.47, 40.81], [-1.47, 3.49, 40.81], [-12.56, 2.12, 40.84], [-1.47, 0.26, 40.83], [-11.71, 4.14, 39.98], [-0.62, 2.82, 39.98], [-14.14, 0.52, 38.83], [-3.04, 1.85, 38.83], [-11.44, 3.48, 37.98], [-0.34, 3.48, 37.98], [-2.19, 1.2, 37.98], [-13.28, 1.18, 37.99], [-2.2, 4.42, 37.98], [-13.28, 2.55, 37.99], [-1.33, 1.86, 37.14], [-12.44, 0.52, 37.13], [-11.15, 2.81, 35.98], [-0.05, 4.15, 35.97], [-1.05, 1.19, 35.13], [-12.14, 1.19, 35.13], [-13.99, 3.49, 35.13], [-2.9, 3.48, 35.13], [-13.99, 2.12, 35.12], [-2.9, 0.25, 35.13], [-13.13, 4.15, 34.28], [-2.05, 2.82, 34.28], [-0.76, 0.52, 33.12], [-11.85, 1.85, 33.12], [-12.85, 3.48, 32.27], [-1.76, 3.48, 32.27], [-11.0, 1.2, 32.27], [-14.7, 1.18, 32.27], [-11.0, 4.42, 32.27], [-14.69, 2.55, 32.28], [-2.75, 1.86, 31.43], [-13.85, 0.52, 31.42], [-12.6, 2.82, 30.31], [-1.48, 4.16, 30.25], [-2.47, 1.2, 29.32], [-13.55, 1.18, 29.44], [-0.63, 3.49, 29.42], [-11.7, 3.5, 29.53], [-0.6, 2.13, 29.42], [-11.7, 0.27, 29.57], [-14.54, 4.16, 28.59], [-10.81, 2.85, 28.73], [-2.08, 0.45, 27.35], [-13.07, 1.93, 27.45], [-14.25, 3.44, 26.62], [-3.21, 3.51, 26.31], [-12.45, 1.08, 26.58], [-1.25, 1.22, 26.61], [-12.42, 4.36, 26.89], [-1.32, 2.57, 26.69], [-11.79, 1.54, 25.46], [-0.21, 0.72, 25.82]], "relaxed_positions_A": [[-11.83, 1.71, 6.7], [-10.35, 2.21, 7.68], [-11.83, 3.41, 8.46], [-10.35, 1.0, 9.04], [-11.84, 4.55, 9.92], [-10.35, 3.74, 10.81], [-11.83, 1.45, 11.33], [-10.35, 2.29, 12.23], [-11.83, 3.19, 13.13], [-10.35, 0.9, 13.63], [-11.83, 0.0, 14.53], [-10.35, 3.69, 15.42], [-11.83, 1.4, 15.92], [-10.35, 2.29, 16.82], [-11.83, 3.19, 17.72], [-10.35, 0.9, 18.21], [-11.83, 0.0, 19.11], [-10.35, 3.71, 20.04], [-11.83, 1.44, 20.63], [-10.42, 2.36, 21.49], [-11.81, 3.33, 22.37], [-10.32, 1.03, 23.01], [-11.77, 0.25, 23.86], [-10.37, 3.85, 24.71], [-8.87, 1.71, 6.7], [-7.4, 2.21, 7.68], [-8.87, 3.41, 8.46], [-7.39, 1.0, 9.04], [-8.88, 4.55, 9.92], [-7.39, 3.74, 10.81], [-8.87, 1.45, 11.33], [-7.39, 2.29, 12.23], [-8.87, 3.19, 13.13], [-7.39, 0.9, 13.63], [-8.87, 0.0, 14.53], [-7.39, 3.69, 15.42], [-8.87, 1.4, 15.92], [-7.39, 2.29, 16.82], [-8.87, 3.19, 17.72], [-7.39, 0.9, 18.21], [-8.87, 0.0, 19.11], [-7.43, 3.68, 20.0], [-8.9, 1.41, 20.57], [-7.48, 2.23, 21.45], [-8.85, 3.23, 22.39], [-7.39, 0.97, 22.94], [-8.74, 4.44, 23.9], [-7.12, 3.47, 24.45], [-5.92, 1.71, 6.7], [-4.44, 2.21, 7.68], [-5.91, 3.41, 8.46], [-4.44, 1.0, 9.04], [-5.92, 4.55, 9.92], [-4.44, 3.74, 10.81], [-5.91, 1.45, 11.33], [-4.44, 2.29, 12.23], [-5.91, 3.19, 13.13], [-4.44, 0.9, 13.63], [-5.91, 0.0, 14.53], [-4.44, 3.69, 15.42], [-5.91, 1.4, 15.92], [-4.44, 2.29, 16.82], [-5.91, 3.19, 17.72], [-4.44, 0.9, 18.21], [-5.91, 0.0, 19.11], [-4.44, 3.67, 19.92], [-5.96, 1.36, 20.5], [-4.43, 2.21, 21.25], [-5.89, 3.27, 22.1], [-4.49, 1.12, 22.77], [-5.84, 4.41, 23.47], [-4.33, 3.9, 24.41], [-2.96, 1.71, 6.7], [-1.48, 2.21, 7.68], [-2.95, 3.41, 8.46], [-1.48, 1.0, 9.04], [-2.97, 4.55, 9.92], [-1.48, 3.74, 10.81], [-2.96, 1.45, 11.33], [-1.48, 2.29, 12.23], [-2.96, 3.19, 13.13], [-1.48, 0.9, 13.63], [-2.96, 0.0, 14.53], [-1.48, 3.69, 15.42], [-2.96, 1.4, 15.92], [-1.48, 2.29, 16.82], [-2.96, 3.19, 17.72], [-1.48, 0.9, 18.21], [-2.96, 0.0, 19.11], [-1.46, 3.69, 19.96], [-2.92, 1.35, 20.52], [-1.38, 2.31, 21.4], [-2.98, 3.31, 22.07], [-1.47, 1.16, 22.9], [-2.96, 0.0, 23.33], [-1.75, 3.84, 24.49], [-0.0, 1.71, 6.7], [-13.31, 2.21, 7.68], [-14.78, 3.41, 8.46], [-13.31, 1.0, 9.04], [-0.01, 4.55, 9.92], [-13.31, 3.74, 10.81], [-14.79, 1.45, 11.33], [-13.31, 2.29, 12.23], [0.0, 3.19, 13.13], [-13.31, 0.9, 13.63], [0.0, 0.0, 14.53], [-13.31, 3.69, 15.42], [0.0, 1.4, 15.92], [-13.31, 2.29, 16.82], [0.0, 3.19, 17.72], [-13.31, 0.9, 18.21], [0.0, 0.0, 19.11], [-13.29, 3.73, 20.02], [-14.74, 1.43, 20.56], [-13.29, 2.38, 21.58], [-0.03, 3.34, 22.29], [-13.35, 1.1, 23.01], [-0.07, 0.01, 23.89], [-13.45, 3.72, 24.59], [-5.31, 0.42, 44.49], [-9.02, 1.93, 44.49], [-9.99, 3.39, 43.58], [-6.29, 3.55, 43.58], [-8.17, 1.21, 43.74], [-4.47, 1.15, 43.74], [-8.17, 4.42, 43.79], [-4.48, 2.52, 43.79], [-7.28, 1.82, 42.85], [-3.58, 0.54, 42.84], [-9.73, 2.81, 41.63], [-6.04, 4.14, 41.63], [-7.04, 1.21, 40.85], [-3.34, 1.15, 40.85], [-5.17, 3.47, 40.8], [-8.87, 3.48, 40.8], [-5.17, 2.11, 40.83], [-8.87, 0.25, 40.83], [-4.32, 4.13, 39.97], [-8.02, 2.81, 39.97], [-6.75, 0.51, 38.83], [-10.44, 1.85, 38.82], [-4.04, 3.48, 37.98], [-7.74, 3.48, 37.98], [-9.58, 1.19, 37.98], [-5.89, 1.17, 37.98], [-9.59, 4.41, 37.97], [-5.89, 2.54, 37.98], [-8.73, 1.85, 37.13], [-5.05, 0.52, 37.13], [-3.76, 2.81, 35.97], [-7.45, 4.14, 35.97], [-8.45, 1.18, 35.12], [-4.75, 1.18, 35.12], [-6.59, 3.48, 35.12], [-10.3, 3.47, 35.12], [-6.6, 2.12, 35.12], [-10.29, 0.25, 35.13], [-5.74, 4.14, 34.28], [-9.45, 2.81, 34.27], [-8.16, 0.51, 33.11], [-4.46, 1.85, 33.11], [-5.46, 3.48, 32.27], [-9.15, 3.48, 32.26], [-3.6, 1.19, 32.26], [-7.3, 1.17, 32.27], [-3.61, 4.41, 32.26], [-7.3, 2.54, 32.27], [-10.14, 1.85, 31.42], [-6.46, 0.52, 31.42], [-5.2, 2.83, 30.21], [-8.87, 4.15, 30.31], [-9.84, 1.16, 29.45], [-6.16, 1.18, 29.4], [-8.05, 3.49, 29.44], [-4.32, 3.48, 29.36], [-8.01, 2.13, 29.45], [-4.31, 0.27, 29.4], [-7.29, 4.2, 28.54], [-3.48, 2.82, 28.52], [-9.86, 0.54, 27.38], [-6.02, 1.85, 27.34], [-6.96, 3.51, 26.6], [-10.74, 3.24, 26.7], [-5.03, 1.15, 26.67], [-8.96, 1.2, 26.6], [-5.11, 4.37, 26.76], [-8.82, 2.55, 26.72], [-4.05, 1.72, 25.93], [-8.21, 0.56, 25.67], [-12.7, 0.42, 44.49], [-1.62, 1.93, 44.49], [-2.59, 3.39, 43.58], [-13.68, 3.55, 43.58], [-0.78, 1.21, 43.74], [-11.87, 1.15, 43.74], [-0.78, 4.42, 43.79], [-11.87, 2.52, 43.79], [-14.67, 1.82, 42.85], [-10.98, 0.54, 42.84], [-2.34, 2.81, 41.63], [-13.43, 4.14, 41.63], [-14.43, 1.21, 40.85], [-10.73, 1.15, 40.85], [-12.57, 3.47, 40.8], [-1.47, 3.48, 40.8], [-12.56, 2.11, 40.83], [-1.47, 0.25, 40.83], [-11.71, 4.13, 39.97], [-0.62, 2.81, 39.97], [-14.14, 0.51, 38.83], [-3.05, 1.85, 38.82], [-11.44, 3.48, 37.98], [-0.35, 3.48, 37.98], [-2.19, 1.19, 37.98], [-13.29, 1.17, 37.98], [-2.2, 4.41, 37.97], [-13.28, 2.54, 37.98], [-1.34, 1.85, 37.13], [-12.44, 0.52, 37.13], [-11.15, 2.81, 35.97], [-0.05, 4.14, 35.97], [-1.05, 1.18, 35.12], [-12.14, 1.18, 35.12], [-13.99, 3.48, 35.12], [-2.9, 3.47, 35.12], [-14.0, 2.12, 35.12], [-2.9, 0.25, 35.13], [-13.13, 4.14, 34.28], [-2.05, 2.81, 34.27], [-0.77, 0.51, 33.11], [-11.85, 1.85, 33.11], [-12.85, 3.48, 32.27], [-1.76, 3.48, 32.26], [-11.0, 1.19, 32.26], [-14.7, 1.17, 32.27], [-11.0, 4.41, 32.26], [-14.69, 2.54, 32.27], [-2.75, 1.85, 31.42], [-13.85, 0.52, 31.42], [-12.6, 2.81, 30.29], [-1.48, 4.15, 30.24], [-2.47, 1.2, 29.34], [-13.54, 1.18, 29.45], [-0.62, 3.49, 29.41], [-11.7, 3.5, 29.53], [-0.6, 2.12, 29.41], [-11.7, 0.27, 29.55], [-14.52, 4.15, 28.59], [-10.8, 2.84, 28.73], [-2.07, 0.43, 27.34], [-13.06, 1.92, 27.44], [-14.25, 3.43, 26.64], [-3.21, 3.49, 26.33], [-12.45, 1.07, 26.56], [-1.24, 1.21, 26.6], [-12.41, 4.35, 26.86], [-1.31, 2.56, 26.68], [-11.8, 1.53, 25.44], [-0.19, 0.71, 25.81]], "largest_force_eV_per_A": 0.039}, "notes_on_the_results": {"warnings": ["In the slab of ScBO₃, the elements' potentials have shifted from the bulk's by amounts that differ by 0.34 eV, and their mean places its edges."]}, "run_times": ["structure search with the learned potential PET-MAD and D3 (260 atoms): 1,732 s on 16 vCPUs (AMD EPYC).", "r²SCAN+rVV10 potentials and edges of a bulk crystal in our DFT code, 2 runs (6 to 10 atoms): 4 to 5 s each on 16 vCPUs (AMD EPYC).", "HSE06 band edges of a bulk crystal in our DFT code, 2 runs (6 to 10 atoms): 6 to 11 s each on 16 vCPUs (AMD EPYC, Intel Xeon).", "r²SCAN+rVV10 relaxation of a slab in our DFT code, 3 runs (120 to 260 atoms): 114 to 1,215 s each on 16 vCPUs (Intel Xeon).", "r²SCAN+rVV10 single point of a slab in our DFT code, 3 runs (120 to 260 atoms): 88 to 342 s each on 16 vCPUs (Intel Xeon)."]}